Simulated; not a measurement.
{"formula": "Mo3MnB3", "space_group": "Cmcm", "property": "orbital make-up of the electronic states", "method": {"name": "r²SCAN, with Löwdin's projections of the states", "program": "our DFT code", "known_error": "In our tests on 61 crystals, our DFT code and VASP agreed within 0.05 eV on a centre and 1 point on a share nine times in ten, but another choice of orbitals often changes a share by 10 to 60% of itself, and typically moves a centre by 0.1 eV, or by 0.3 for an early metal's d and 0.7 for a metal's p."}, "notes": ["Our DFT code projects the states on free atoms' orbitals, made orthogonal by Löwdin's method, and our own script averages over energy, so counts and shares are approximate.", "A shell's centre is the mean energy of the middle 80% of its filled states, over all its element's atoms, and its marks are the means around their 10% and 90% points. Its count includes its share of the bonds, so a formally empty shell has one too.", "Energies are from the Fermi level, and states are counted down to −12 eV, or −17 for Mo 4d and B 2p. A shell may have gaps between its marks, so its centre is a mean and needn't be a level. Weight in a distant band can pull a mark far out, and the centre too.", "Densities of states are of both spins, and are converged to about 5%, except beside narrow peaks and in dips. Those at the Fermi level are averaged over about 0.1 eV, so beside a steep edge they take in its tail.", "The rest of the states lies in shells that aren't named, such as most elements' outer s, or in no orbital, as between the atoms. Most metals' empty p shells aren't projected on, so their neighbours' counts and shares take in part of that weight.", "The remaining notes are on the crystal's structure and ground state.", "A non-collinear magnetic order, of which none was calculated, may be lower.", "r²SCAN can give a metal moments that are too large, or that the real one lacks, and can choose the wrong order."], "caution": "The crystal's structure or ground state is in some doubt; see the notes after the results.", "values": {"filled_shells": {"Mo 4d": {"electrons_per_atom": 5.1, "centre_eV": -3.52, "lower_mark_eV": -7.2, "upper_mark_eV": -0.9}, "Mn 3d": {"electrons_per_atom": 5.8, "centre_eV": -2.62, "lower_mark_eV": -5.2, "upper_mark_eV": -0.6}, "B 2p": {"electrons_per_atom": 2.5, "centre_eV": -4.84, "lower_mark_eV": -8.5, "upper_mark_eV": -2.3}}, "states_at_the_fermi_level_per_eV_per_atom": 0.41, "mean_states_per_eV_per_atom_in_ranges_from_the_fermi_level": {"−1.5 to 0 eV": 0.45, "−0.3 to 0 eV": 0.46, "0 to 0.3 eV": 0.42, "0 to 1.5 eV": 0.55}, "shares_at_the_fermi_level_percent": {"Mo 4d": 62, "Mn 3d": 26, "B 2p": 8, "the rest": 4}, "states_at_the_fermi_level_per_eV_per_atom_of_its_element": {"Mo 4d": 0.59, "Mn 3d": 0.75, "B 2p": 0.078}}, "structure": {"cell": {"a": 3.152, "b": 8.504, "c": 10.929}, "sites": [["Mo", "4c", 0, 0.0058, 0.25], ["Mo", "8f", 0, 0.2942, 0.1088], ["Mn", "4a", 0, 0, 0], ["B", "4c", 0, 0.7129, 0.25], ["B", "8f", 0, 0.4059, 0.6077]], "relaxed_in": "r²SCAN", "starting_structure": "a guess, made by putting other elements into another crystal's structure, and relaxing or resizing it with learned potentials"}, "ground_state": {"method": "r²SCAN", "program": "our DFT code", "energy_above_hull_meV_per_atom": 53, "magnetic_order": "ferromagnetic", "kind_of_order_is_decided_in_this_method": false}, "notes_on_the_results": {"notes": ["Within 1.5 eV of the Fermi level the density of states, per eV and atom and averaged over about 0.1 eV, is highest (0.79) at the upper end of that range. Within 1.5 eV of the Fermi level it is lowest (0.39) at −0.65 eV.", "The remaining notes are on the crystal's structure and ground state.", "The magnetic order is undecided, since the lowest states are too close to rank with confidence."]}, "run_times": {"this_property": ["Our DFT code, r²SCAN single point with density of states (14 atoms, 576 k-points, 2,904-point k-mesh for the density of states, spin-polarised): 96 s on 16 vCPUs (AMD EPYC)."]}}